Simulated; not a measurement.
{"subject": "Segregation of C to the Σ7 (0001) twist boundary of Ru (hcp)", "series": ["Guests at the Σ7 (0001) twist boundary of Ru (hcp), in which the guest changes", "C at the grain boundaries of Ru (hcp), in which the boundary changes", "C at the Σ7 (0001) twist boundary of hcp metals, in which the host changes"], "method": "Plane-wave PAW r²SCAN, at a cutoff of 450 eV, with no spin–orbit coupling, zero-point energy or entropy. The periodic cell has 252 sites and one guest for every 1.33 nm² of the boundary, 12.4 Å from its images. Its size is fixed, and its second boundary, whose atoms are held, is 12.9 Å away. The learned potential PET-MAD proposed forms at the boundary from 121 starts. r²SCAN relaxed 10 of those forms, mostly the likeliest to be lowest. The perfect crystal, in a cell of 96 sites, was searched likewise. The starts had the guest both on sites and in holes, and an atom that it replaces goes to the perfect crystal. A guest beside a vacancy wasn't tried, and a large one may lie lower there. Relaxations ran to 0.015 eV/Å, looser than the program's default, on 4 k-points with a Gaussian smearing of 0.25 eV. Each energy is a single point on 20 k-points, at a smearing of 0.15 eV, with a search for lower electronic states, extrapolated to no smearing. In those the program solves a few k-points and interpolates to the rest, which isn't its default, and the search's trials take a coarser mesh. The other cells' meshes are about as dense. The other methods are such single points on r²SCAN's lowest structures, scaled to their own volume of Ru: PBEsol (390 eV, lengths × 0.9954) and RPBE (390 eV, lengths × 1.0116). Neighbours are an element's atoms up to 1.25 times as far as its nearest. A segregation energy is a form's energy less that of the guest's lowest form in the perfect crystal, so a negative one means that the boundary binds it. Whether the guest would dissolve or precipitate isn't tested.", "known_errors": "In our tests on 14 cases in metals, twice the area moved the lowest segregation energy by 0.04 eV on average (6% of the mean size, and at most 0.20 eV), and the change in the work of separation by 0.05 eV on average (5% of the mean size, and at most 0.39 eV). Harder searches on other potentials found a form over 0.05 eV lower, in the bulk or at the boundary, in none of 40 random cases, and on the faces in 1 of 40.", "lab_check": "This sort missed its lab check, of segregation energies in metals. Differences between guests' enthalpies in one metal were off by 0.43 eV, or 139% of their measured size. The median of three of our higher-energy boundaries stood for a polycrystal. Ours is the lowest site's energy at 0 K, while a measurement is made hot, and averages over many sites.", "clean_boundary": {"method": "r²SCAN", "crystal": "hcp", "sigma": 7, "disorientation_deg": 21.79, "energy_J_m2": 1.159, "excess_volume_A": 0.14, "work_of_separation_J_m2": 4.52, "roomiest_hole_radius_A": 1.98, "roomiest_hole_radius_in_the_bulk_A": 1.89, "repeat_in_coincidence_cells": 1, "found_by": "A search of 5,149 trials on interatomic potentials, ranked by the learned PET-MAD, varied the grains' slide, the boundary's number of atoms and its repeat, at the crystal's composition. r²SCAN relaxed the lowest candidates, and this is the lowest of those that ended soundly, or the simplest that ties with it. Another form lies within 3% of its energy."}, "in_the_perfect_crystal": [{"form": "interstitial", "r²SCAN": {"nearest_site_of_the_clean_cell_A": 1.89, "guest_to_neighbours_A": {"Ru": [2.0, 2.0, 2.0, 2.0, 2.0, 2.0]}, "guest_Voronoi_volume_A3": 8.0, "largest_move_of_the_host_A": 0.11, "guest_Bader_charge_e": -0.9}}, {"form": "off its site, with one Ru site left empty 1.6 Å away", "r²SCAN": {"site_without_the_guest": {"neighbours": "12 Ru at a mean 2.67 Å", "Voronoi_volume_A3": 13.5}, "guest_off_that_site_A": 1.59, "guest_to_neighbours_A": {"Ru": [1.97, 1.97, 1.98, 1.98, 2.2]}, "guest_Voronoi_volume_A3": 11.5, "largest_move_of_the_host_A": 0.08, "guest_Bader_charge_e": -0.76, "above_the_lowest_eV": 1.9}}], "at_the_boundary": [{"form": "interstitial, on the plane", "such_places_per_nm2": 6.77, "r²SCAN": {"nearest_site_of_the_clean_cell_A": 1.71, "guest_to_neighbours_A": {"Ru": [1.97, 1.97, 2.06, 2.06, 2.13, 2.14]}, "guest_Voronoi_volume_A3": 9.1, "largest_move_of_the_host_A": 0.26, "guest_Bader_charge_e": -0.86, "segregation_energy_eV": -1.36}}, {"form": "interstitial, on the plane", "such_places_per_nm2": 13.54, "r²SCAN": {"nearest_site_of_the_clean_cell_A": 1.69, "guest_to_neighbours_A": {"Ru": [1.92, 1.95, 2.0, 2.05, 2.09, 2.37]}, "guest_Voronoi_volume_A3": 8.8, "largest_move_of_the_host_A": 0.25, "guest_Bader_charge_e": -0.85, "segregation_energy_eV": -0.86}}, {"form": "interstitial, on the plane", "such_places_per_nm2": 2.26, "r²SCAN": {"nearest_site_of_the_clean_cell_A": 1.98, "guest_to_neighbours_A": {"Ru": [2.05, 2.05, 2.05, 2.05, 2.05, 2.05]}, "guest_Voronoi_volume_A3": 9.0, "largest_move_of_the_host_A": 0.09, "guest_Bader_charge_e": -0.86, "segregation_energy_eV": -0.71}}, {"form": "interstitial, 2.0 Å from the plane", "such_places_per_nm2": 13.54, "r²SCAN": {"nearest_site_of_the_clean_cell_A": 1.78, "guest_to_neighbours_A": {"Ru": [1.97, 1.97, 1.97, 2.04, 2.05, 2.11]}, "guest_Voronoi_volume_A3": 8.2, "largest_move_of_the_host_A": 0.21, "guest_Bader_charge_e": -0.89, "segregation_energy_eV": -0.52}}, {"form": "interstitial, 2.0 Å from the plane", "such_places_per_nm2": 4.51, "r²SCAN": {"nearest_site_of_the_clean_cell_A": 1.8, "guest_to_neighbours_A": {"Ru": [1.96, 1.96, 1.96, 2.06, 2.06, 2.06]}, "guest_Voronoi_volume_A3": 8.2, "largest_move_of_the_host_A": 0.18, "guest_Bader_charge_e": -0.89, "segregation_energy_eV": -0.5}}, {"form": "interstitial, 2.0 Å from the plane", "such_places_per_nm2": 13.54, "r²SCAN": {"nearest_site_of_the_clean_cell_A": 1.72, "guest_to_neighbours_A": {"Ru": [1.95, 1.97, 1.97, 2.03, 2.04, 2.09]}, "guest_Voronoi_volume_A3": 8.1, "largest_move_of_the_host_A": 0.23, "guest_Bader_charge_e": -0.89, "segregation_energy_eV": -0.38}}, {"form": "interstitial, 4.3 Å from the plane", "such_places_per_nm2": 13.54, "r²SCAN": {"nearest_site_of_the_clean_cell_A": 1.87, "guest_to_neighbours_A": {"Ru": [1.98, 1.98, 1.99, 2.01, 2.01, 2.02]}, "guest_Voronoi_volume_A3": 8.0, "largest_move_of_the_host_A": 0.12, "guest_Bader_charge_e": -0.91, "segregation_energy_eV": 0.12}}, {"form": "interstitial, 4.4 Å from the plane", "such_places_per_nm2": 13.54, "r²SCAN": {"nearest_site_of_the_clean_cell_A": 1.85, "guest_to_neighbours_A": {"Ru": [1.98, 1.98, 1.99, 2.0, 2.01, 2.01]}, "guest_Voronoi_volume_A3": 8.0, "largest_move_of_the_host_A": 0.13, "guest_Bader_charge_e": -0.89, "segregation_energy_eV": 0.12}}, {"form": "interstitial, 0.5 Å from the plane", "such_places_per_nm2": 4.51, "r²SCAN": {"nearest_site_of_the_clean_cell_A": 1.58, "guest_to_neighbours_A": {"Ru": [1.88, 1.88, 1.88, 1.88]}, "guest_Voronoi_volume_A3": 9.9, "largest_move_of_the_host_A": 0.3, "guest_Bader_charge_e": -0.7, "segregation_energy_eV": 0.31}}, {"form": "off its site, 1.9 Å from the plane, with one Ru site (the roomiest) left empty 3.2 Å away", "such_places_per_nm2": 13.54, "r²SCAN": {"site_without_the_guest": {"neighbours": "10 Ru at a mean 2.65 Å", "Voronoi_volume_A3": 14.1}, "guest_off_that_site_A": 3.18, "guest_to_neighbours_A": {"Ru": [1.93, 2.03, 2.03, 2.04]}, "guest_Voronoi_volume_A3": 10.5, "largest_move_of_the_host_A": 1.21, "guest_Bader_charge_e": -0.67, "segregation_energy_eV": 0.59}}], "lowest_form": {"segregation_energy_eV": {"r²SCAN": -1.36, "PBEsol": -1.35, "RPBE": -1.21}, "agreement": "The methods agree on the sign. In r²SCAN, PBEsol and RPBE the boundary binds the guest. They span 0.15 eV, or 11% of the largest."}, "cohesion": {"method": "The cell is parted at the weakest cut that was found for the clean boundary (others may be as weak) by 13 Å of vacuum, with a dipole correction, and relaxed. The change in the work of separation is the guest's energy on the faces less that in its lowest form at the boundary (Rice and Wang's measure), so a positive one strengthens it and a negative one embrittles it. This is ideal brittle parting, with no plasticity, and it matters only as far as the guest gathers there. r²SCAN relaxed 2 of the potential's forms on the faces.", "lab_check": "This sort passed its lab check, of the sign of a guest's effect on cohesion in metals. Most of those measurements are loose, and the size of the change is unchecked.", "with_the_guest_in_its_lowest_form_on_or_just_under_either_face": {"form": "added, 1.0 Å beyond the outermost plane of a face", "r²SCAN": {"guest_to_neighbours_A": {"Ru": [1.92, 1.92, 1.92]}, "largest_move_of_the_host_A": 0.13, "guest_Bader_charge_e": -0.68, "change_in_work_function_eV": 0.1, "segregation_energy_eV": -1.71}, "change_in_work_of_separation_eV_per_guest": {"r²SCAN": -0.35, "PBEsol": -0.21, "RPBE": -0.32}, "at_this_coverage": {"r²SCAN": {"J_m2": -0.04, "percent_of_the_clean_work": -0.9}}, "agreement": "The methods agree on the sign. In r²SCAN, PBEsol and RPBE it lowers the work of separation of the boundary. They span 0.14 eV, or 40% of the largest."}, "with_the_guest_left_where_that_cut_finds_it": "the same form"}, "structure": {"about": "The lowest form at the boundary, relaxed in r²SCAN, in Å, from the guest outwards. The boundary is normal to z.", "cell": [[12.392, 0.0, 0.0], [-6.196, 10.732, 0.0], [0.0, 0.0, 25.844]], "atoms": "C 0.00 0.00 0.00; Ru -1.14 -0.92 1.31; Ru 0.22 1.45 -1.31; Ru 1.11 -1.25 -1.21; Ru 1.64 -0.34 1.21; Ru -0.20 1.74 1.21; Ru -1.61 -0.70 -1.21; Ru 2.89 0.82 -1.12; Ru 0.74 -2.91 1.12; Ru 0.13 0.20 3.30; Ru -0.11 -0.21 -3.31; Ru -2.90 1.16 1.19; Ru -2.46 1.93 -1.19; Ru 2.51 2.25 1.16; Ru -0.70 -3.30 -1.16; Ru 1.97 3.40 -1.15; Ru -1.96 -3.41 1.15; Ru -3.72 -1.32 1.17; Ru -0.72 3.88 -1.17; Ru 1.70 1.86 -3.31; Ru -0.76 -2.40 3.31; Ru -2.56 -0.32 3.31; Ru -1.01 2.37 -3.31; Ru 2.54 -0.71 -3.27; Ru 1.89 -1.85 3.27; Ru 3.75 -1.66 -1.18; Ru 3.31 -2.43 1.18; Ru -1.67 2.24 3.26; Ru -2.78 0.32 -3.26; Ru -1.95 3.74 1.14; Ru -4.22 -0.19 -1.14; Ru 4.22 0.17 1.15; Ru 1.96 -3.74 -1.15; Ru 1.01 2.76 3.25; Ru 2.78 0.71 3.31; Ru -1.89 -2.25 -3.25; Ru 0.77 -2.77 -3.31; Ru 0.72 4.27 1.09; Ru -3.35 -2.76 -1.09; Ru 0.77 4.39 -3.31; Ru -3.42 -2.87 3.31; Ru 4.31 1.32 -3.27; Ru 1.01 -4.40 3.26; Ru -1.05 -0.82 5.41; Ru 0.18 1.32 -5.41; Ru 5.48 0.31 -1.16; Ru -5.46 0.71 1.09; Ru 2.48 -4.91 1.16; Ru -3.35 4.38 -1.10; Ru 1.61 -0.30 5.40; Ru 1.06 -1.24 -5.40; Ru -4.31 1.74 3.26; Ru -0.17 1.75 5.40; Ru -3.67 2.86 -3.26; Ru -1.61 -0.73 -5.41; Ru 3.41 -3.25 -3.27; Ru 4.52 -1.34 3.27; Ru -4.60 3.28 1.16; Ru -5.15 2.34 -1.17; Ru -0.76 4.78 3.26; Ru -4.53 -1.73 -3.26; Ru 3.31 4.72 1.17; Ru 3.67 3.25 3.26; Ru -2.44 -5.23 -1.17; Ru -0.98 -4.80 -3.26; Ru 3.42 3.91 -3.27; Ru -1.67 -4.92 3.27; Ru 2.84 0.80 -5.40; Ru 0.73 -2.86 5.39; Ru -5.20 -0.82 3.26; Ru -1.90 4.91 -3.26; Ru -2.83 1.24 5.41; Ru -2.49 1.83 -5.42; Ru 5.22 -1.23 -3.25; Ru 3.68 -3.91 3.25; Ru 4.54 -4.28 -1.19; Ru 2.49 2.25 5.39; Ru 5.98 -1.80 1.19; Ru -0.71 -3.28 -5.39; Ru -3.41 4.29 3.29; Ru -5.42 0.81 -3.30; Ru 5.43 1.21 3.26; Ru 1.67 -5.31 -3.27; Ru 1.89 5.31 3.25; Ru -3.66 -4.29 -3.25; Ru 1.94 3.37 -5.40; Ru -1.94 -3.37 5.40; Ru -3.72 -1.33 5.39; Ru -0.71 3.88 -5.40; Ru 3.37 -2.36 5.40; Ru 3.72 -1.75 -5.40; Ru -1.94 3.79 5.38; Ru -4.25 -0.22 -5.39; Ru 4.26 0.21 5.39; Ru 1.94 -3.80 -5.39; Ru 0.72 4.30 5.36; Ru -3.37 -2.77 -5.36; Ru 6.44 -2.30 -1.19; Ru 5.21 -4.43 1.18; Ru 0.14 0.23 7.54; Ru -0.13 -0.24 -7.54; Ru 5.49 0.29 -5.38; Ru 2.49 -4.91 5.38; Ru -5.48 0.72 5.37; Ru -3.37 4.38 -5.37; Ru -7.19 2.72 1.19; Ru -5.96 4.87 -1.19; Ru -4.59 3.28 5.38; Ru -5.14 2.33 -5.39; Ru -6.07 3.79 3.26; Ru -6.32 3.36 -3.26; Ru 6.07 -3.80 -3.25; Ru 6.33 -3.36 3.25; Ru -0.75 -2.34 7.55; Ru 1.65 1.81 -7.55; Ru -2.52 -0.29 7.54; Ru -1.01 2.33 -7.54; Ru 3.37 4.80 5.39; Ru -2.48 -5.32 -5.40; Ru 1.91 -1.82 7.54; Ru 2.53 -0.74 -7.55; Ru -1.64 2.27 7.54; Ru -2.79 0.28 -7.54; Ru 2.79 0.74 7.56; Ru 0.76 -2.79 -7.56; Ru 1.02 2.78 7.54; Ru -1.90 -2.28 -7.55; Ru 6.02 -1.83 5.40; Ru 4.59 -4.30 -5.40; Ru -6.40 5.35 1.19; Ru -7.85 2.87 -1.19; Ru 6.37 -2.27 -5.40; Ru 5.15 -4.39 5.39; Ru -3.41 -2.84 7.57; Ru 0.75 4.37 -7.57; Ru 7.24 -4.82 -1.17; Ru 7.79 -3.87 1.16; Ru 1.02 -4.38 7.55; Ru 4.30 1.30 -7.55; Ru -4.29 1.76 7.54; Ru -3.67 2.84 -7.55; Ru 4.56 -1.31 7.54; Ru 3.41 -3.29 -7.54; Ru -0.75 4.82 7.54; Ru -4.55 -1.77 -7.55; Ru 3.68 3.29 7.53; Ru -1.01 -4.83 -7.54; Ru 3.41 3.86 -7.54; Ru -1.64 -4.89 7.54; Ru -5.18 -0.79 7.55; Ru -1.90 4.88 -7.55; Ru 3.68 -3.87 7.53; Ru 5.19 -1.26 -7.54; Ru -3.40 4.31 7.56; Ru -5.44 0.79 -7.56; Ru 5.45 1.25 7.54; Ru 1.64 -5.34 -7.55; Ru 1.90 5.34 7.54; Ru -3.67 -4.32 -7.55; Ru -7.24 2.76 5.39; Ru -6.02 4.89 -5.40; Ru -1.02 -0.79 9.67; Ru 0.17 1.27 -9.67; Ru 1.63 -0.28 9.67; Ru 1.05 -1.27 -9.67; Ru -0.16 1.79 9.67; Ru -1.63 -0.76 -9.67; Ru -6.37 5.32 5.40; Ru -7.80 2.85 -5.40; Ru 0.73 -2.83 9.63; Ru 2.81 0.78 -9.63; Ru -2.82 1.24 9.67; Ru -2.49 1.81 -9.67; Ru 7.25 -4.82 -5.39; Ru 2.50 2.28 9.67; Ru 7.80 -3.88 5.39; Ru -0.73 -3.30 -9.67; Ru -6.06 3.81 7.53; Ru -6.33 3.34 -7.53; Ru 6.34 -3.35 7.53; Ru 6.06 -3.82 -7.53; Ru -1.92 -3.33 9.67; Ru 1.92 3.33 -9.67; Ru -3.70 -1.30 9.67; Ru -0.73 3.85 -9.67; Ru 3.38 -2.33 9.67; Ru 3.71 -1.76 -9.67; Ru -1.92 3.83 9.67; Ru 4.27 0.25 9.67; Ru 1.92 -3.83 -9.67; Ru -4.28 -0.25 -9.67; Ru 0.73 4.33 9.62; Ru -3.38 -2.80 -9.63; Ru 4.56 2.82 -9.67; Ru -5.46 0.75 9.63; Ru -3.38 4.35 -9.63; Ru 2.50 -4.88 9.67; Ru 5.47 0.27 -9.67; Ru -4.57 3.30 9.67; Ru -5.15 2.30 -9.67; Ru 3.38 4.82 9.67; Ru -2.49 -5.34 -9.67; Ru 6.04 -1.79 9.67; Ru 4.56 -4.34 -9.67; Ru 0.20 0.30 11.73; Ru -0.17 -0.33 -11.74; Ru 5.18 -4.36 9.67; Ru 6.36 -2.31 -9.67; Ru -2.48 -0.33 11.73; Ru -0.96 2.31 -11.74; Ru -0.72 -2.29 11.76; Ru 1.62 1.77 -11.77; Ru 1.93 -1.81 11.76; Ru 2.53 -0.77 -11.77; Ru -1.69 2.31 11.73; Ru -2.85 0.30 -11.74; Ru 1.02 2.81 11.76; Ru -1.92 -2.29 -11.77; Ru 2.81 0.76 11.83; Ru 0.74 -2.82 -11.83; Ru -7.21 2.79 9.67; Ru -6.03 4.85 -9.67; Ru 1.02 -4.35 11.76; Ru 4.27 1.29 -11.77; Ru -3.39 -2.82 11.83; Ru 0.74 4.34 -11.83; Ru 4.51 -1.27 11.73; Ru 3.35 -3.27 -11.74; Ru -4.27 1.77 11.76; Ru -3.67 2.81 -11.77; Ru 3.71 3.25 11.73; Ru -0.96 -4.85 -11.74; Ru -0.72 4.86 11.76; Ru -6.36 5.36 9.67; Ru -4.58 -1.81 -11.77; Ru -1.69 -4.85 11.73; Ru 3.35 3.88 -11.74; Ru -5.18 -0.77 11.76; Ru -1.92 4.86 -11.77; Ru 3.71 -3.90 11.73; Ru 5.24 -1.27 -11.74; Ru 7.82 -3.86 9.67; Ru 7.25 -4.85 -9.67; Ru -3.39 4.34 11.83; Ru -5.45 0.76 -11.83; Ru 1.93 5.35 11.76; Ru -3.67 -4.35 -11.77; Ru -6.92 1.29 11.76; Ru -4.58 5.35 -11.77; Ru -6.00 3.88 11.73; Ru -6.36 3.25 -11.74; Ru 6.39 -3.27 11.73; Ru 6.03 -3.90 -11.74"}, "run_times": ["relaxations with the learned potential PET-MAD, which propose the guest's sites, 3 runs (96 to 252 atoms): 130 to 1,764 s each on 16 vCPUs (AMD EPYC).", "r²SCAN relaxation, 3 runs (96 to 97 atoms): 79 to 210 s each on 8 vCPUs (AMD EPYC).", "r²SCAN single point, with a search for lower electronic states, in the DFT code, 3 runs (96 to 97 atoms): 659 to 758 s each on 8 vCPUs (AMD EPYC).", "PBEsol stresses of the perfect crystal, for its lattice, in the DFT code (2 atoms): 13 s on 16 vCPUs (AMD EPYC).", "PBEsol single point, with a search for lower electronic states, in the DFT code, 2 runs (96 to 97 atoms): 377 to 478 s each on 8 vCPUs (AMD EPYC).", "RPBE stresses of the perfect crystal, for its lattice, in the DFT code (2 atoms): 13 s on 16 vCPUs (AMD EPYC).", "RPBE single point, with a search for lower electronic states, in the DFT code, 2 runs (96 to 97 atoms): 419 to 478 s each on 8 vCPUs (AMD EPYC).", "r²SCAN relaxation, 12 runs (252 to 253 atoms): 365 to 1,363 s each on 16 vCPUs (AMD EPYC).", "r²SCAN single point, with a search for lower electronic states, in the DFT code (252 atoms): 1,792 s on 32 vCPUs (AMD EPYC).", "r²SCAN relaxation, 5 runs (252 to 253 atoms): 19 to 32 s each on one H200.", "r²SCAN single point, with a search for lower electronic states, in the DFT code, 12 runs (252 to 253 atoms): 87 to 155 s each on one H200.", "PBEsol single point, with a search for lower electronic states, in the DFT code, 4 runs (252 to 253 atoms): 53 to 60 s each on one H200.", "RPBE single point, with a search for lower electronic states, in the DFT code, 4 runs (252 to 253 atoms): 45 to 69 s each on one H200."]}